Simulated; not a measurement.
{"series": "Thermal ALD on θ-CuAl₂(101) with Al(CH3CH(CH2)CH3)3", "what_changes": "the metal's precursor", "about": "These values are gathered from the members' own records, and the series may have further members that aren't given here. A pair of members is compared in the methods that have both. The methods disagree on it if two put it in opposite orders, each by more than any stated margin, and it's otherwise too close to tell if one is within that margin. Signs are counted likewise. A percentage is null where the mean size is within the margin. Agreement between methods doesn't show that they're right.", "quantities": [{"quantity": "the lowest temperature at which the film grows, limited or not, in K", "methods_and_checks": ["Our own mean-field simulations of thermal ALD on one face of the film, every 25 °C from 50 to 650 °C, with rate constants from plane-wave DFT: rev-vdW-DF2's structures and vibrations, and each functional's single points. Doses are 10 Pa of the precursor for 2 s and 100 Pa of each co-reactant for 10 s. optB88-vdW is close kin to rev-vdW-DF2, and RPBE has no dispersion, which can give a molecule a false barrier to landing. The model has only the film's own surface and buries free carbon only where a quantity says so, so it can miss the decomposition that ends a real window. It assumes that by-products never return, so that an uphill cycle can run, that a dose of Si or B limits itself, and that just one layer of a compound film can react in a cycle, and mixes freely. It also assumes that H and a co-reactant's own species don't crowd the precursor's, though in DFT's layers they do. Many windows rest on that, so a note gives rev-vdW-DF2's value with shared crowding where it differs. Each cycle has its own list of steps, whose choice can change a carbon-bearing precursor's growth hundreds of times, and decide whether there is any. A full layer can jam, since a step's products need their whole size in it, which can give a false lack of growth. Growth can be very sensitive to those sizes: making one residue 7% smaller cut one cycle's a hundredfold, and giving fragments that differ only in H their own sizes, in place of one, moved some onsets by over 200 K, in several functionals alike. Growth counts as the film's where it's near its composition, the precursor doesn't go on depositing with its residues, and no one foreign solid stays favoured, with over one atom a nm² of its foreign elements on the face, through all the doses (in unlimited growth, the precursor's) of the last cycle, or of most of the last ones where they swing. One usually is after some dose, so a real film may be impure. Growth doesn't count as self-limited where a longer dose of the precursor, or of a co-reactant with Al or Zn, was found to raise the deposit steeply, to several layers. All four functionals put every checked deposition from a halide, a carbonyl or RuO4 too far uphill, by about half of its enthalpy's mean size, so a lack of growth, or etching, may be false even where they agree. This model missed our pass mark against published processes (70% of each outcome right, and temperatures within 50 K, better than guessing their median and 75% in order). So did an earlier version, whose cases guided its changes. It ran at its own doses, on flat faces, and is fitted to no case, but wasn't built blind to any. Growth counted, self-limited or not, at any temperature that the paper tried, unless one foreign solid stayed favoured. The figures are rev-vdW-DF2's. Its new cases are too few for a pass. Of 6 processes that grew the metal, it grew it in 3, but all of those are just old cases with one more dose. In 6 that grew an oxide or a nitride, it grew no metal, but nothing else either. For 7 precursors, its temperatures of decomposition were a mean 219 K from the published ones (42% of the absolute temperature; +162 K with its sign), or 120 K (23%; +40 K) if their carbon can become graphite, against 85 K for guessing their median. Many of the published ones are only upper bounds, and one is disputed. On the old cases, which are no test of the changes, it grew the metal in 19 of the 24 that did (RPBE in 4, and rev-vdW-DF2 in 2 if every adsorbate crowds every other), and wrongly in 3 of the 11 that didn't. It was off by 78 K (16%; +58 K) in 18 lowest reported temperatures of growth, against 47 K for guessing, and by 267 K (50%; +255 K) in 8 of decomposition, or 126 K (24%; +37 K) with graphite, against 86 K. Temperatures outside 50 to 650 °C count as those ends, and without graphite 9 of the 15 precursors didn't decompose below 650 °C. Most of the processes that grew the metal burn the ligands of Ru, Rh or Ir, and none confirms the model's growth from a chloride, or of a silicide or an aluminide. The model also missed our pass mark on published processes for Co, Cu, Ni, Pt, W and four nitrides, with no silicide or aluminide among them. They were listed beforehand, but the model was then changed after runs on closely related cycles, and a few weren't calculated. In rev-vdW-DF2 it grew the metal in 13 of 15 that did (7 if every adsorbate crowds every other, and 4 in RPBE), though two of those were only a Cu precursor's own decomposition. The count stayed at 13 until more of nitrogen's steps were added, which made it 14, but that came after these results had been seen, so the gain is no test. It grew the metal in just 2 of 12 more that had been set aside as poorer tests. It grew a conducting nitride in 2 of 10 that did, and only from 450 °C. Of 28 that gave an oxide, another nitride or nothing, it wrongly grew the conductor in 11 (4 with that crowding), and nothing in 14. With O₂ or O₃ as the only co-reactant, all 12 processes of Co, Cu, Ni and W really gave oxides, but it gave the metal in 7. It was off by a mean 122 K (23% of the absolute temperature; +89 K with its sign) in 11 lowest reported temperatures of growth, most of all on the nitrides, against 79 K for guessing their median. In 11 temperatures of decomposition, many only bounds and none on Cu or Ni, it was off by 264 K (51%; +264 K), or 135 K (26%; +84 K) with graphite, against 66 K. Those figures count as 650 °C the 2 that didn't grow below that, and the 7 that didn't decompose (1 with graphite)."], "members": [{"member": "Cu(P(CH3)3)(acac)", "note": "None up to 923 K in rev-vdW-DF2, r²SCAN+rVV10, optB88-vdW and RPBE. Any metal from the precursor by itself grows at this compound face's rates, though it would soon cover the face, so such growth may be false. As the precursor lands, a ligand already lets go of much of its hold on the metal, so its binding includes that, and its first barriers aren't those of the whole molecule. Whether a search finds such a form is partly chance, and can make similar precursors' binding differ by over 2 eV. The precursor's carbon has no sink in the model's main runs, so any that stays shuts the face, and limits the growth by assumption. A lack of deposition by the precursor alone, or a window's upper end, is therefore no sign that it's stable. In the other limit, if its carbon can also become graphite with no barrier, which may be too easy, the precursor alone still stops up to 650 °C in rev-vdW-DF2. Other residues, or fragments that don't reach bare C, can still shut the face, so that is no sign of stability either. At 300 °C in rev-vdW-DF2; 350 °C in optB88-vdW, where no growth is given, Cu starts to deposit within 200 more cycles, though perhaps not as the pure film. A functional was run so long at one temperature at most, so growth may start late at others too. At 325 °C in rev-vdW-DF2; 400 °C in r²SCAN+rVV10 the cycles don't settle, but swing, and their mean is given. Such swings need the model's uniform layer, and may not be real. Near or below the simulated amounts of O*, DFT's layers rebuild the face or react, so their saturation is unsure, and a real face may go on reacting."}, {"member": "Cu(P(CH3)3)Cp", "note": "None up to 923 K in r²SCAN+rVV10 and RPBE. With shared crowding, none. The cycles already deposit from 423 K in r²SCAN+rVV10 (solid C), and only the favouring of that solid keeps this from counting. How much of it would form wasn't calculated. As the precursor lands, a ligand already lets go of much of its hold on the metal, so its binding includes that, and its first barriers aren't those of the whole molecule. Whether a search finds such a form is partly chance, and can make similar precursors' binding differ by over 2 eV. The precursor's carbon has no sink in the model's main runs, so any that stays shuts the face, and limits the growth by assumption. A lack of deposition by the precursor alone, or a window's upper end, is therefore no sign that it's stable. In the other limit, if its carbon can also become graphite with no barrier, which may be too easy, the precursor alone first goes on depositing at 350 °C in rev-vdW-DF2. Only bare C atoms and chains become graphite, so any other fragments can jam the face, and delay that by over 100 K. In rev-vdW-DF2 at 100 to 400 °C a dose converts or removes nearly all of the main solid in the one layer within reach, so with a deeper reach it might go on. Near or below the simulated amounts of Cu* and CH3CH(CH2)CH3*, DFT's layers rebuild the face or react, so their saturation is unsure, and a real face may go on reacting.", "rev-vdW-DF2": 398.0, "optB88-vdW": 423.0}, {"member": "Cu(acac)2", "note": "None up to 923 K in rev-vdW-DF2, r²SCAN+rVV10, optB88-vdW and RPBE. The cycles already deposit from 798 K in optB88-vdW (solid C), and only the favouring of that solid keeps this from counting. How much of it would form wasn't calculated. Any metal from the precursor by itself grows at this compound face's rates, though it would soon cover the face, so such growth may be false. As the precursor lands, a ligand already lets go of much of its hold on the metal, so its binding includes that, and its first barriers aren't those of the whole molecule. Whether a search finds such a form is partly chance, and can make similar precursors' binding differ by over 2 eV. The precursor's carbon has no sink in the model's main runs, so any that stays shuts the face, and limits the growth by assumption. A lack of deposition by the precursor alone, or a window's upper end, is therefore no sign that it's stable. In the other limit, if its carbon can also become graphite with no barrier, which may be too easy, the precursor alone still stops up to 650 °C in rev-vdW-DF2. Other residues, or fragments that don't reach bare C, can still shut the face, so that is no sign of stability either. Near or below the simulated amounts of O*, DFT's layers rebuild the face or react, so their saturation is unsure, and a real face may go on reacting."}, {"member": "Cu(dmap)2", "note": "None up to 923 K in rev-vdW-DF2, r²SCAN+rVV10, optB88-vdW and RPBE. As the precursor lands, a ligand already lets go of much of its hold on the metal, so its binding includes that, and its first barriers aren't those of the whole molecule. Whether a search finds such a form is partly chance, and can make similar precursors' binding differ by over 2 eV. The precursor's carbon has no sink in the model's main runs, so any that stays shuts the face, and limits the growth by assumption. A lack of deposition by the precursor alone, or a window's upper end, is therefore no sign that it's stable. In the other limit, if its carbon can also become graphite with no barrier, which may be too easy, the precursor alone still stops up to 650 °C in rev-vdW-DF2. Other residues, or fragments that don't reach bare C, can still shut the face, so that is no sign of stability either. Near or below the simulated amounts of Cu*, dmap* and O*, DFT's layers rebuild the face or react, so their saturation is unsure, and a real face may go on reacting."}, {"member": "Cu(hfac)(cod)", "note": "None up to 923 K in rev-vdW-DF2, r²SCAN+rVV10, optB88-vdW and RPBE. As the precursor lands, a ligand already lets go of much of its hold on the metal, so its binding includes that, and its first barriers aren't those of the whole molecule. Whether a search finds such a form is partly chance, and can make similar precursors' binding differ by over 2 eV. The precursor's carbon has no sink in the model's main runs, so any that stays shuts the face, and limits the growth by assumption. A lack of deposition by the precursor alone, or a window's upper end, is therefore no sign that it's stable. In the other limit, if its carbon can also become graphite with no barrier, which may be too easy, the precursor alone still stops up to 650 °C in rev-vdW-DF2. Other residues, or fragments that don't reach bare C, can still shut the face, so that is no sign of stability either. Near or below the simulated amounts of F*, DFT's layers rebuild the face or react, so their saturation is unsure, and a real face may go on reacting."}, {"member": "Cu(hfac)(vtms)", "note": "None up to 923 K in rev-vdW-DF2, r²SCAN+rVV10, optB88-vdW and RPBE. As the precursor lands, a ligand already lets go of much of its hold on the metal, so its binding includes that, and its first barriers aren't those of the whole molecule. Whether a search finds such a form is partly chance, and can make similar precursors' binding differ by over 2 eV. The precursor's carbon has no sink in the model's main runs, so any that stays shuts the face, and limits the growth by assumption. A lack of deposition by the precursor alone, or a window's upper end, is therefore no sign that it's stable. In the other limit, if its carbon can also become graphite with no barrier, which may be too easy, the precursor alone still stops up to 650 °C in rev-vdW-DF2. Other residues, or fragments that don't reach bare C, can still shut the face, so that is no sign of stability either. Near or below the simulated amounts of F*, DFT's layers rebuild the face or react, so their saturation is unsure, and a real face may go on reacting."}, {"member": "Cu(hfac)2", "note": "None up to 923 K in rev-vdW-DF2, r²SCAN+rVV10, optB88-vdW and RPBE. As the precursor lands, a ligand already lets go of much of its hold on the metal, so its binding includes that, and its first barriers aren't those of the whole molecule. Whether a search finds such a form is partly chance, and can make similar precursors' binding differ by over 2 eV. The precursor's carbon has no sink in the model's main runs, so any that stays shuts the face, and limits the growth by assumption. A lack of deposition by the precursor alone, or a window's upper end, is therefore no sign that it's stable. In the other limit, if its carbon can also become graphite with no barrier, which may be too easy, the precursor alone still stops up to 650 °C in rev-vdW-DF2. Other residues, or fragments that don't reach bare C, can still shut the face, so that is no sign of stability either. Near or below the simulated amounts of F*, DFT's layers rebuild the face or react, so their saturation is unsure, and a real face may go on reacting."}, {"member": "[Cu(Me-amd)]2", "note": "None up to 923 K in rev-vdW-DF2, r²SCAN+rVV10, optB88-vdW and RPBE. Any metal from the precursor by itself grows at this compound face's rates, though it would soon cover the face, so such growth may be false. As the precursor lands, a ligand already lets go of much of its hold on the metal, so its binding includes that, and its first barriers aren't those of the whole molecule. Whether a search finds such a form is partly chance, and can make similar precursors' binding differ by over 2 eV. The precursor's carbon has no sink in the model's main runs, so any that stays shuts the face, and limits the growth by assumption. A lack of deposition by the precursor alone, or a window's upper end, is therefore no sign that it's stable. In the other limit, if its carbon can also become graphite with no barrier, which may be too easy, the precursor alone first goes on depositing at 400 °C in rev-vdW-DF2. Only bare C atoms and chains become graphite, so any other fragments can jam the face, and delay that by over 100 K. Growth counts as self-limited at 325 to 350 °C in RPBE, though it's unlimited at a lower temperature. Only thresholds tell the two apart, so it may still rise in step with the dose. In rev-vdW-DF2 at 125 and 375 to 400 °C a dose converts or removes nearly all of the main solid in the one layer within reach, so with a deeper reach it might go on. Near or below the simulated amounts of Cu*, Me-amd*, C* and N*, DFT's layers rebuild the face or react, so their saturation is unsure, and a real face may go on reacting."}, {"member": "[Cu(iPr-amd)]2", "note": "None up to 923 K in rev-vdW-DF2, r²SCAN+rVV10, optB88-vdW and RPBE. The cycles already deposit from 473 K in r²SCAN+rVV10 (solid AlN) and 548 K in optB88-vdW (solid AlN), and only the favouring of that solid keeps this from counting. How much of it would form wasn't calculated. Any metal from the precursor by itself grows at this compound face's rates, though it would soon cover the face, so such growth may be false. As the precursor lands, a ligand already lets go of much of its hold on the metal, so its binding includes that, and its first barriers aren't those of the whole molecule. Whether a search finds such a form is partly chance, and can make similar precursors' binding differ by over 2 eV. The precursor's carbon has no sink in the model's main runs, so any that stays shuts the face, and limits the growth by assumption. A lack of deposition by the precursor alone, or a window's upper end, is therefore no sign that it's stable. In the other limit, if its carbon can also become graphite with no barrier, which may be too easy, the precursor alone first goes on depositing at 400 °C in rev-vdW-DF2. Only bare C atoms and chains become graphite, so any other fragments can jam the face, and delay that by over 100 K. At 225, 275 and 325 to 350 °C in r²SCAN+rVV10; 350 °C in optB88-vdW the cycles don't settle, but swing, and their mean is given. Such swings need the model's uniform layer, and may not be real. In rev-vdW-DF2 at 100, 150 and 225 to 400 °C a dose converts or removes nearly all of the main solid in the one layer within reach, so with a deeper reach it might go on. Near or below the simulated amounts of Cu*, iPr-amd*, C* and N*, DFT's layers rebuild the face or react, so their saturation is unsure, and a real face may go on reacting."}, {"member": "[CuCl]3", "note": "None up to 923 K in rev-vdW-DF2, optB88-vdW and RPBE. With shared crowding, 423 K. For this halide the functionals may err downhill. rev-vdW-DF2's enthalpy of 1/4 [CuCl]4(g) → Cu(s) + 1/2 Cl2(g) at 25 °C is 0.72 eV, 28% under ωB97M-V's 1.00 (which uses the metal's measured sublimation), and optB88-vdW's is near it. So their growth, above all by the precursor alone, may be false or begin too cold. Any metal from the precursor by itself grows at this compound face's rates, though it would soon cover the face, so such growth may be false. In rev-vdW-DF2 CuCl's dose is over 10,000 times its vapour pressure at 50 °C, so it would probably just condense there. The model doesn't let it, so any growth there may be false. At 150 °C in r²SCAN+rVV10 the cycles don't settle, but swing, and their mean is given. Such swings need the model's uniform layer, and may not be real. In rev-vdW-DF2 at 100 to 400 °C a dose converts or removes nearly all of the main solid in the one layer within reach, so with a deeper reach it might go on. Near or below the simulated amounts of Cu*, CH3CH(CH2)CH3* and Cl*, DFT's layers rebuild the face or react, so their saturation is unsure, and a real face may go on reacting.", "r²SCAN+rVV10": 448.0}, {"member": "[CuI]3", "note": "None up to 923 K in optB88-vdW and RPBE. With shared crowding, none. The cycles already deposit from 448 K in rev-vdW-DF2 (solid CuI) and 448 K in optB88-vdW (solid CuI), and only the favouring of that solid keeps this from counting. How much of it would form wasn't calculated. For this halide the functionals may err downhill. rev-vdW-DF2's enthalpy of 1/4 [CuI]4(g) → Cu(s) + 1/2 I2(g) at 25 °C is 0.16 eV, 62% under ωB97M-V's 0.42 (which uses the metal's measured sublimation), and optB88-vdW's is near it. So their growth, above all by the precursor alone, may be false or begin too cold. Any metal from the precursor by itself grows at this compound face's rates, though it would soon cover the face, so such growth may be false. In rev-vdW-DF2 CuI's dose is over 10,000 times its vapour pressure at 50 to 175 °C, so it would probably just condense there. The model doesn't let it, so any growth there may be false. In rev-vdW-DF2 at 100 to 175 °C a dose converts or removes nearly all of the main solid in the one layer within reach, so with a deeper reach it might go on. Near or below the simulated amounts of Cu*, CH3CH(CH2)CH3* and I*, DFT's layers rebuild the face or react, so their saturation is unsure, and a real face may go on reacting.", "rev-vdW-DF2": 473.0, "r²SCAN+rVV10": 623.0}]}, {"quantity": "the lowest temperature at which the precursor by itself goes on depositing its metal, or a carbide, nitride, oxide or phosphide of it, in K", "methods_and_checks": ["Our own mean-field simulations of thermal ALD on one face of the film, every 25 °C from 50 to 650 °C, with rate constants from plane-wave DFT: rev-vdW-DF2's structures and vibrations, and each functional's single points. Doses are 10 Pa of the precursor for 2 s and 100 Pa of each co-reactant for 10 s. optB88-vdW is close kin to rev-vdW-DF2, and RPBE has no dispersion, which can give a molecule a false barrier to landing. The model has only the film's own surface and buries free carbon only where a quantity says so, so it can miss the decomposition that ends a real window. It assumes that by-products never return, so that an uphill cycle can run, that a dose of Si or B limits itself, and that just one layer of a compound film can react in a cycle, and mixes freely. It also assumes that H and a co-reactant's own species don't crowd the precursor's, though in DFT's layers they do. Many windows rest on that, so a note gives rev-vdW-DF2's value with shared crowding where it differs. Each cycle has its own list of steps, whose choice can change a carbon-bearing precursor's growth hundreds of times, and decide whether there is any. A full layer can jam, since a step's products need their whole size in it, which can give a false lack of growth. Growth can be very sensitive to those sizes: making one residue 7% smaller cut one cycle's a hundredfold, and giving fragments that differ only in H their own sizes, in place of one, moved some onsets by over 200 K, in several functionals alike. Growth counts as the film's where it's near its composition, the precursor doesn't go on depositing with its residues, and no one foreign solid stays favoured, with over one atom a nm² of its foreign elements on the face, through all the doses (in unlimited growth, the precursor's) of the last cycle, or of most of the last ones where they swing. One usually is after some dose, so a real film may be impure. Growth doesn't count as self-limited where a longer dose of the precursor, or of a co-reactant with Al or Zn, was found to raise the deposit steeply, to several layers. All four functionals put every checked deposition from a halide, a carbonyl or RuO4 too far uphill, by about half of its enthalpy's mean size, so a lack of growth, or etching, may be false even where they agree. This model missed our pass mark against published processes (70% of each outcome right, and temperatures within 50 K, better than guessing their median and 75% in order). So did an earlier version, whose cases guided its changes. It ran at its own doses, on flat faces, and is fitted to no case, but wasn't built blind to any. Growth counted, self-limited or not, at any temperature that the paper tried, unless one foreign solid stayed favoured. The figures are rev-vdW-DF2's. Its new cases are too few for a pass. Of 6 processes that grew the metal, it grew it in 3, but all of those are just old cases with one more dose. In 6 that grew an oxide or a nitride, it grew no metal, but nothing else either. For 7 precursors, its temperatures of decomposition were a mean 219 K from the published ones (42% of the absolute temperature; +162 K with its sign), or 120 K (23%; +40 K) if their carbon can become graphite, against 85 K for guessing their median. Many of the published ones are only upper bounds, and one is disputed. On the old cases, which are no test of the changes, it grew the metal in 19 of the 24 that did (RPBE in 4, and rev-vdW-DF2 in 2 if every adsorbate crowds every other), and wrongly in 3 of the 11 that didn't. It was off by 78 K (16%; +58 K) in 18 lowest reported temperatures of growth, against 47 K for guessing, and by 267 K (50%; +255 K) in 8 of decomposition, or 126 K (24%; +37 K) with graphite, against 86 K. Temperatures outside 50 to 650 °C count as those ends, and without graphite 9 of the 15 precursors didn't decompose below 650 °C. Most of the processes that grew the metal burn the ligands of Ru, Rh or Ir, and none confirms the model's growth from a chloride, or of a silicide or an aluminide. The model also missed our pass mark on published processes for Co, Cu, Ni, Pt, W and four nitrides, with no silicide or aluminide among them. They were listed beforehand, but the model was then changed after runs on closely related cycles, and a few weren't calculated. In rev-vdW-DF2 it grew the metal in 13 of 15 that did (7 if every adsorbate crowds every other, and 4 in RPBE), though two of those were only a Cu precursor's own decomposition. The count stayed at 13 until more of nitrogen's steps were added, which made it 14, but that came after these results had been seen, so the gain is no test. It grew the metal in just 2 of 12 more that had been set aside as poorer tests. It grew a conducting nitride in 2 of 10 that did, and only from 450 °C. Of 28 that gave an oxide, another nitride or nothing, it wrongly grew the conductor in 11 (4 with that crowding), and nothing in 14. With O₂ or O₃ as the only co-reactant, all 12 processes of Co, Cu, Ni and W really gave oxides, but it gave the metal in 7. It was off by a mean 122 K (23% of the absolute temperature; +89 K with its sign) in 11 lowest reported temperatures of growth, most of all on the nitrides, against 79 K for guessing their median. In 11 temperatures of decomposition, many only bounds and none on Cu or Ni, it was off by 264 K (51%; +264 K), or 135 K (26%; +84 K) with graphite, against 66 K. Those figures count as 650 °C the 2 that didn't grow below that, and the 7 that didn't decompose (1 with graphite)."], "members": [{"member": "Cu(P(CH3)3)(acac)", "note": "With shared crowding, 923 K. Any metal from the precursor by itself grows at this compound face's rates, though it would soon cover the face, so such growth may be false. As the precursor lands, a ligand already lets go of much of its hold on the metal, so its binding includes that, and its first barriers aren't those of the whole molecule. Whether a search finds such a form is partly chance, and can make similar precursors' binding differ by over 2 eV. The precursor's carbon has no sink in the model's main runs, so any that stays shuts the face, and limits the growth by assumption. A lack of deposition by the precursor alone, or a window's upper end, is therefore no sign that it's stable. In the other limit, if its carbon can also become graphite with no barrier, which may be too easy, the precursor alone still stops up to 650 °C in rev-vdW-DF2. Other residues, or fragments that don't reach bare C, can still shut the face, so that is no sign of stability either. Near or below the simulated amounts of O*, DFT's layers rebuild the face or react, so their saturation is unsure, and a real face may go on reacting.", "rev-vdW-DF2": 848.0, "r²SCAN+rVV10": 923.0, "optB88-vdW": 873.0, "RPBE": 873.0}, {"member": "Cu(P(CH3)3)Cp", "note": "No temperature can be given in rev-vdW-DF2, r²SCAN+rVV10, optB88-vdW and RPBE. As the precursor lands, a ligand already lets go of much of its hold on the metal, so its binding includes that, and its first barriers aren't those of the whole molecule. Whether a search finds such a form is partly chance, and can make similar precursors' binding differ by over 2 eV. The precursor's carbon has no sink in the model's main runs, so any that stays shuts the face, and limits the growth by assumption. A lack of deposition by the precursor alone, or a window's upper end, is therefore no sign that it's stable. In the other limit, if its carbon can also become graphite with no barrier, which may be too easy, the precursor alone first goes on depositing at 350 °C in rev-vdW-DF2. Only bare C atoms and chains become graphite, so any other fragments can jam the face, and delay that by over 100 K. Near or below the simulated amounts of Cu* and CH3CH(CH2)CH3*, DFT's layers rebuild the face or react, so their saturation is unsure, and a real face may go on reacting."}, {"member": "Cu(acac)2", "note": "No temperature can be given in r²SCAN+rVV10. With shared crowding, none. Any metal from the precursor by itself grows at this compound face's rates, though it would soon cover the face, so such growth may be false. As the precursor lands, a ligand already lets go of much of its hold on the metal, so its binding includes that, and its first barriers aren't those of the whole molecule. Whether a search finds such a form is partly chance, and can make similar precursors' binding differ by over 2 eV. The precursor's carbon has no sink in the model's main runs, so any that stays shuts the face, and limits the growth by assumption. A lack of deposition by the precursor alone, or a window's upper end, is therefore no sign that it's stable. In the other limit, if its carbon can also become graphite with no barrier, which may be too easy, the precursor alone still stops up to 650 °C in rev-vdW-DF2. Other residues, or fragments that don't reach bare C, can still shut the face, so that is no sign of stability either. Near or below the simulated amounts of O*, DFT's layers rebuild the face or react, so their saturation is unsure, and a real face may go on reacting.", "rev-vdW-DF2": 873.0, "optB88-vdW": 898.0, "RPBE": 873.0}, {"member": "Cu(dmap)2", "note": "No temperature can be given in rev-vdW-DF2, r²SCAN+rVV10, optB88-vdW and RPBE. As the precursor lands, a ligand already lets go of much of its hold on the metal, so its binding includes that, and its first barriers aren't those of the whole molecule. Whether a search finds such a form is partly chance, and can make similar precursors' binding differ by over 2 eV. The precursor's carbon has no sink in the model's main runs, so any that stays shuts the face, and limits the growth by assumption. A lack of deposition by the precursor alone, or a window's upper end, is therefore no sign that it's stable. In the other limit, if its carbon can also become graphite with no barrier, which may be too easy, the precursor alone still stops up to 650 °C in rev-vdW-DF2. Other residues, or fragments that don't reach bare C, can still shut the face, so that is no sign of stability either. Near or below the simulated amounts of Cu*, dmap* and O*, DFT's layers rebuild the face or react, so their saturation is unsure, and a real face may go on reacting."}, {"member": "Cu(hfac)(cod)", "note": "No temperature can be given in rev-vdW-DF2, r²SCAN+rVV10, optB88-vdW and RPBE. As the precursor lands, a ligand already lets go of much of its hold on the metal, so its binding includes that, and its first barriers aren't those of the whole molecule. Whether a search finds such a form is partly chance, and can make similar precursors' binding differ by over 2 eV. The precursor's carbon has no sink in the model's main runs, so any that stays shuts the face, and limits the growth by assumption. A lack of deposition by the precursor alone, or a window's upper end, is therefore no sign that it's stable. In the other limit, if its carbon can also become graphite with no barrier, which may be too easy, the precursor alone still stops up to 650 °C in rev-vdW-DF2. Other residues, or fragments that don't reach bare C, can still shut the face, so that is no sign of stability either. Near or below the simulated amounts of F*, DFT's layers rebuild the face or react, so their saturation is unsure, and a real face may go on reacting."}, {"member": "Cu(hfac)(vtms)", "note": "No temperature can be given in rev-vdW-DF2, r²SCAN+rVV10, optB88-vdW and RPBE. As the precursor lands, a ligand already lets go of much of its hold on the metal, so its binding includes that, and its first barriers aren't those of the whole molecule. Whether a search finds such a form is partly chance, and can make similar precursors' binding differ by over 2 eV. The precursor's carbon has no sink in the model's main runs, so any that stays shuts the face, and limits the growth by assumption. A lack of deposition by the precursor alone, or a window's upper end, is therefore no sign that it's stable. In the other limit, if its carbon can also become graphite with no barrier, which may be too easy, the precursor alone still stops up to 650 °C in rev-vdW-DF2. Other residues, or fragments that don't reach bare C, can still shut the face, so that is no sign of stability either. Near or below the simulated amounts of F*, DFT's layers rebuild the face or react, so their saturation is unsure, and a real face may go on reacting."}, {"member": "Cu(hfac)2", "note": "No temperature can be given in rev-vdW-DF2, r²SCAN+rVV10, optB88-vdW and RPBE. As the precursor lands, a ligand already lets go of much of its hold on the metal, so its binding includes that, and its first barriers aren't those of the whole molecule. Whether a search finds such a form is partly chance, and can make similar precursors' binding differ by over 2 eV. The precursor's carbon has no sink in the model's main runs, so any that stays shuts the face, and limits the growth by assumption. A lack of deposition by the precursor alone, or a window's upper end, is therefore no sign that it's stable. In the other limit, if its carbon can also become graphite with no barrier, which may be too easy, the precursor alone still stops up to 650 °C in rev-vdW-DF2. Other residues, or fragments that don't reach bare C, can still shut the face, so that is no sign of stability either. Near or below the simulated amounts of F*, DFT's layers rebuild the face or react, so their saturation is unsure, and a real face may go on reacting."}, {"member": "[Cu(Me-amd)]2", "note": "With shared crowding, 523 K. Any metal from the precursor by itself grows at this compound face's rates, though it would soon cover the face, so such growth may be false. As the precursor lands, a ligand already lets go of much of its hold on the metal, so its binding includes that, and its first barriers aren't those of the whole molecule. Whether a search finds such a form is partly chance, and can make similar precursors' binding differ by over 2 eV. The precursor's carbon has no sink in the model's main runs, so any that stays shuts the face, and limits the growth by assumption. A lack of deposition by the precursor alone, or a window's upper end, is therefore no sign that it's stable. In the other limit, if its carbon can also become graphite with no barrier, which may be too easy, the precursor alone first goes on depositing at 400 °C in rev-vdW-DF2. Only bare C atoms and chains become graphite, so any other fragments can jam the face, and delay that by over 100 K. Near or below the simulated amounts of Cu*, Me-amd*, C* and N*, DFT's layers rebuild the face or react, so their saturation is unsure, and a real face may go on reacting.", "rev-vdW-DF2": 673.0, "r²SCAN+rVV10": 723.0, "optB88-vdW": 423.0, "RPBE": 523.0}, {"member": "[Cu(iPr-amd)]2", "note": "With shared crowding, 648 K. Any metal from the precursor by itself grows at this compound face's rates, though it would soon cover the face, so such growth may be false. As the precursor lands, a ligand already lets go of much of its hold on the metal, so its binding includes that, and its first barriers aren't those of the whole molecule. Whether a search finds such a form is partly chance, and can make similar precursors' binding differ by over 2 eV. The precursor's carbon has no sink in the model's main runs, so any that stays shuts the face, and limits the growth by assumption. A lack of deposition by the precursor alone, or a window's upper end, is therefore no sign that it's stable. In the other limit, if its carbon can also become graphite with no barrier, which may be too easy, the precursor alone first goes on depositing at 400 °C in rev-vdW-DF2. Only bare C atoms and chains become graphite, so any other fragments can jam the face, and delay that by over 100 K. Near or below the simulated amounts of Cu*, iPr-amd*, C* and N*, DFT's layers rebuild the face or react, so their saturation is unsure, and a real face may go on reacting.", "rev-vdW-DF2": 598.0, "r²SCAN+rVV10": 498.0, "optB88-vdW": 623.0, "RPBE": 523.0}, {"member": "[CuCl]3", "note": "None up to 923 K in RPBE. For this halide the functionals may err downhill. rev-vdW-DF2's enthalpy of 1/4 [CuCl]4(g) → Cu(s) + 1/2 Cl2(g) at 25 °C is 0.72 eV, 28% under ωB97M-V's 1.00 (which uses the metal's measured sublimation), and optB88-vdW's is near it. So their growth, above all by the precursor alone, may be false or begin too cold. Any metal from the precursor by itself grows at this compound face's rates, though it would soon cover the face, so such growth may be false. In rev-vdW-DF2 CuCl's dose is over 10,000 times its vapour pressure at 50 °C, so it would probably just condense there. The model doesn't let it, so any growth there may be false. Near or below the simulated amounts of Cu* and Cl*, DFT's layers rebuild the face or react, so their saturation is unsure, and a real face may go on reacting.", "rev-vdW-DF2": 748.0, "r²SCAN+rVV10": 798.0, "optB88-vdW": 798.0}, {"member": "[CuI]3", "note": "Perhaps lower in rev-vdW-DF2 and r²SCAN+rVV10. For this halide the functionals may err downhill. rev-vdW-DF2's enthalpy of 1/4 [CuI]4(g) → Cu(s) + 1/2 I2(g) at 25 °C is 0.16 eV, 62% under ωB97M-V's 0.42 (which uses the metal's measured sublimation), and optB88-vdW's is near it. So their growth, above all by the precursor alone, may be false or begin too cold. Any metal from the precursor by itself grows at this compound face's rates, though it would soon cover the face, so such growth may be false. In rev-vdW-DF2 CuI's dose is over 10,000 times its vapour pressure at 50 to 175 °C, so it would probably just condense there. The model doesn't let it, so any growth there may be false. Near or below the simulated amounts of Cu* and I*, DFT's layers rebuild the face or react, so their saturation is unsure, and a real face may go on reacting.", "rev-vdW-DF2": 323.0, "r²SCAN+rVV10": 323.0, "optB88-vdW": 348.0, "RPBE": 498.0}], "agreement": {"margin": 25.0, "all methods but RPBE": {"on_each_member's_sign": {"agree": 6, "disagree": 0}, "on_each_pair's_order": {"agree": 13, "disagree": 1, "too_close_to_tell": 1}}, "all methods": {"on_each_member's_sign": {"agree": 6, "disagree": 0}, "on_each_pair's_order": {"agree": 11, "disagree": 1, "too_close_to_tell": 3}}, "optB88-vdW against rev-vdW-DF2": {"on_each_member's_sign": {"agree": 6, "disagree": 0}, "on_each_pair's_order": {"agree": 13, "disagree": 1, "too_close_to_tell": 1}, "mean_difference": -16.7, "mean_absolute_difference_as_percent_of_the_mean_size": 9.8, "mean_absolute_difference_in_changes_between_members_as_percent_of_their_mean_size": 42.0}, "r²SCAN+rVV10 against rev-vdW-DF2": {"on_each_member's_sign": {"agree": 5, "disagree": 0}, "on_each_pair's_order": {"agree": 10, "disagree": 0}, "mean_difference": 15.0, "mean_absolute_difference_as_percent_of_the_mean_size": 8.6, "mean_absolute_difference_in_changes_between_members_as_percent_of_their_mean_size": 33.3}, "RPBE against rev-vdW-DF2": {"on_each_member's_sign": {"agree": 5, "disagree": 0}, "on_each_pair's_order": {"agree": 6, "disagree": 0, "too_close_to_tell": 4}, "mean_difference": -5.0, "mean_absolute_difference_as_percent_of_the_mean_size": 12.8, "mean_absolute_difference_in_changes_between_members_as_percent_of_their_mean_size": 55.6}}}, {"quantity": "the lowest temperature at which one dose of the precursor by itself leaves a C atom a nm² in broken ligands, in K", "methods_and_checks": ["Our own mean-field simulations of thermal ALD on one face of the film, every 25 °C from 50 to 650 °C, with rate constants from plane-wave DFT: rev-vdW-DF2's structures and vibrations, and each functional's single points. Doses are 10 Pa of the precursor for 2 s and 100 Pa of each co-reactant for 10 s. optB88-vdW is close kin to rev-vdW-DF2, and RPBE has no dispersion, which can give a molecule a false barrier to landing. The model has only the film's own surface and buries free carbon only where a quantity says so, so it can miss the decomposition that ends a real window. It assumes that by-products never return, so that an uphill cycle can run, that a dose of Si or B limits itself, and that just one layer of a compound film can react in a cycle, and mixes freely. It also assumes that H and a co-reactant's own species don't crowd the precursor's, though in DFT's layers they do. Many windows rest on that, so a note gives rev-vdW-DF2's value with shared crowding where it differs. Each cycle has its own list of steps, whose choice can change a carbon-bearing precursor's growth hundreds of times, and decide whether there is any. A full layer can jam, since a step's products need their whole size in it, which can give a false lack of growth. Growth can be very sensitive to those sizes: making one residue 7% smaller cut one cycle's a hundredfold, and giving fragments that differ only in H their own sizes, in place of one, moved some onsets by over 200 K, in several functionals alike. Growth counts as the film's where it's near its composition, the precursor doesn't go on depositing with its residues, and no one foreign solid stays favoured, with over one atom a nm² of its foreign elements on the face, through all the doses (in unlimited growth, the precursor's) of the last cycle, or of most of the last ones where they swing. One usually is after some dose, so a real film may be impure. Growth doesn't count as self-limited where a longer dose of the precursor, or of a co-reactant with Al or Zn, was found to raise the deposit steeply, to several layers. All four functionals put every checked deposition from a halide, a carbonyl or RuO4 too far uphill, by about half of its enthalpy's mean size, so a lack of growth, or etching, may be false even where they agree. This model missed our pass mark against published processes (70% of each outcome right, and temperatures within 50 K, better than guessing their median and 75% in order). So did an earlier version, whose cases guided its changes. It ran at its own doses, on flat faces, and is fitted to no case, but wasn't built blind to any. Growth counted, self-limited or not, at any temperature that the paper tried, unless one foreign solid stayed favoured. The figures are rev-vdW-DF2's. Its new cases are too few for a pass. Of 6 processes that grew the metal, it grew it in 3, but all of those are just old cases with one more dose. In 6 that grew an oxide or a nitride, it grew no metal, but nothing else either. For 7 precursors, its temperatures of decomposition were a mean 219 K from the published ones (42% of the absolute temperature; +162 K with its sign), or 120 K (23%; +40 K) if their carbon can become graphite, against 85 K for guessing their median. Many of the published ones are only upper bounds, and one is disputed. On the old cases, which are no test of the changes, it grew the metal in 19 of the 24 that did (RPBE in 4, and rev-vdW-DF2 in 2 if every adsorbate crowds every other), and wrongly in 3 of the 11 that didn't. It was off by 78 K (16%; +58 K) in 18 lowest reported temperatures of growth, against 47 K for guessing, and by 267 K (50%; +255 K) in 8 of decomposition, or 126 K (24%; +37 K) with graphite, against 86 K. Temperatures outside 50 to 650 °C count as those ends, and without graphite 9 of the 15 precursors didn't decompose below 650 °C. Most of the processes that grew the metal burn the ligands of Ru, Rh or Ir, and none confirms the model's growth from a chloride, or of a silicide or an aluminide. The model also missed our pass mark on published processes for Co, Cu, Ni, Pt, W and four nitrides, with no silicide or aluminide among them. They were listed beforehand, but the model was then changed after runs on closely related cycles, and a few weren't calculated. In rev-vdW-DF2 it grew the metal in 13 of 15 that did (7 if every adsorbate crowds every other, and 4 in RPBE), though two of those were only a Cu precursor's own decomposition. The count stayed at 13 until more of nitrogen's steps were added, which made it 14, but that came after these results had been seen, so the gain is no test. It grew the metal in just 2 of 12 more that had been set aside as poorer tests. It grew a conducting nitride in 2 of 10 that did, and only from 450 °C. Of 28 that gave an oxide, another nitride or nothing, it wrongly grew the conductor in 11 (4 with that crowding), and nothing in 14. With O₂ or O₃ as the only co-reactant, all 12 processes of Co, Cu, Ni and W really gave oxides, but it gave the metal in 7. It was off by a mean 122 K (23% of the absolute temperature; +89 K with its sign) in 11 lowest reported temperatures of growth, most of all on the nitrides, against 79 K for guessing their median. In 11 temperatures of decomposition, many only bounds and none on Cu or Ni, it was off by 264 K (51%; +264 K), or 135 K (26%; +84 K) with graphite, against 66 K. Those figures count as 650 °C the 2 that didn't grow below that, and the 7 that didn't decompose (1 with graphite)."], "members": [{"member": "Cu(P(CH3)3)(acac)", "note": "Perhaps lower in rev-vdW-DF2, r²SCAN+rVV10 and optB88-vdW. Any metal from the precursor by itself grows at this compound face's rates, though it would soon cover the face, so such growth may be false. As the precursor lands, a ligand already lets go of much of its hold on the metal, so its binding includes that, and its first barriers aren't those of the whole molecule. Whether a search finds such a form is partly chance, and can make similar precursors' binding differ by over 2 eV. The precursor's carbon has no sink in the model's main runs, so any that stays shuts the face, and limits the growth by assumption. A lack of deposition by the precursor alone, or a window's upper end, is therefore no sign that it's stable. In the other limit, if its carbon can also become graphite with no barrier, which may be too easy, the precursor alone still stops up to 650 °C in rev-vdW-DF2. Other residues, or fragments that don't reach bare C, can still shut the face, so that is no sign of stability either. Near or below the simulated amounts of O*, DFT's layers rebuild the face or react, so their saturation is unsure, and a real face may go on reacting.", "rev-vdW-DF2": 323.0, "r²SCAN+rVV10": 323.0, "optB88-vdW": 323.0, "RPBE": 373.0}, {"member": "Cu(P(CH3)3)Cp", "note": "As the precursor lands, a ligand already lets go of much of its hold on the metal, so its binding includes that, and its first barriers aren't those of the whole molecule. Whether a search finds such a form is partly chance, and can make similar precursors' binding differ by over 2 eV. The precursor's carbon has no sink in the model's main runs, so any that stays shuts the face, and limits the growth by assumption. A lack of deposition by the precursor alone, or a window's upper end, is therefore no sign that it's stable. In the other limit, if its carbon can also become graphite with no barrier, which may be too easy, the precursor alone first goes on depositing at 350 °C in rev-vdW-DF2. Only bare C atoms and chains become graphite, so any other fragments can jam the face, and delay that by over 100 K. Near or below the simulated amounts of Cu* and CH3CH(CH2)CH3*, DFT's layers rebuild the face or react, so their saturation is unsure, and a real face may go on reacting.", "rev-vdW-DF2": 448.0, "r²SCAN+rVV10": 448.0, "optB88-vdW": 473.0, "RPBE": 448.0}, {"member": "Cu(acac)2", "note": "Perhaps lower in rev-vdW-DF2, r²SCAN+rVV10 and optB88-vdW. Any metal from the precursor by itself grows at this compound face's rates, though it would soon cover the face, so such growth may be false. As the precursor lands, a ligand already lets go of much of its hold on the metal, so its binding includes that, and its first barriers aren't those of the whole molecule. Whether a search finds such a form is partly chance, and can make similar precursors' binding differ by over 2 eV. The precursor's carbon has no sink in the model's main runs, so any that stays shuts the face, and limits the growth by assumption. A lack of deposition by the precursor alone, or a window's upper end, is therefore no sign that it's stable. In the other limit, if its carbon can also become graphite with no barrier, which may be too easy, the precursor alone still stops up to 650 °C in rev-vdW-DF2. Other residues, or fragments that don't reach bare C, can still shut the face, so that is no sign of stability either. Near or below the simulated amounts of O*, DFT's layers rebuild the face or react, so their saturation is unsure, and a real face may go on reacting.", "rev-vdW-DF2": 323.0, "r²SCAN+rVV10": 323.0, "optB88-vdW": 323.0, "RPBE": 373.0}, {"member": "Cu(dmap)2", "note": "None up to 923 K in RPBE. With shared crowding, none. As the precursor lands, a ligand already lets go of much of its hold on the metal, so its binding includes that, and its first barriers aren't those of the whole molecule. Whether a search finds such a form is partly chance, and can make similar precursors' binding differ by over 2 eV. The precursor's carbon has no sink in the model's main runs, so any that stays shuts the face, and limits the growth by assumption. A lack of deposition by the precursor alone, or a window's upper end, is therefore no sign that it's stable. In the other limit, if its carbon can also become graphite with no barrier, which may be too easy, the precursor alone still stops up to 650 °C in rev-vdW-DF2. Other residues, or fragments that don't reach bare C, can still shut the face, so that is no sign of stability either. Near or below the simulated amounts of Cu*, dmap* and O*, DFT's layers rebuild the face or react, so their saturation is unsure, and a real face may go on reacting.", "rev-vdW-DF2": 423.0, "r²SCAN+rVV10": 423.0, "optB88-vdW": 398.0}, {"member": "Cu(hfac)(cod)", "note": "Perhaps lower in rev-vdW-DF2, r²SCAN+rVV10, optB88-vdW and RPBE. As the precursor lands, a ligand already lets go of much of its hold on the metal, so its binding includes that, and its first barriers aren't those of the whole molecule. Whether a search finds such a form is partly chance, and can make similar precursors' binding differ by over 2 eV. The precursor's carbon has no sink in the model's main runs, so any that stays shuts the face, and limits the growth by assumption. A lack of deposition by the precursor alone, or a window's upper end, is therefore no sign that it's stable. In the other limit, if its carbon can also become graphite with no barrier, which may be too easy, the precursor alone still stops up to 650 °C in rev-vdW-DF2. Other residues, or fragments that don't reach bare C, can still shut the face, so that is no sign of stability either. Near or below the simulated amounts of F*, DFT's layers rebuild the face or react, so their saturation is unsure, and a real face may go on reacting.", "rev-vdW-DF2": 323.0, "r²SCAN+rVV10": 323.0, "optB88-vdW": 323.0, "RPBE": 323.0}, {"member": "Cu(hfac)(vtms)", "note": "Perhaps lower in rev-vdW-DF2, r²SCAN+rVV10, optB88-vdW and RPBE. As the precursor lands, a ligand already lets go of much of its hold on the metal, so its binding includes that, and its first barriers aren't those of the whole molecule. Whether a search finds such a form is partly chance, and can make similar precursors' binding differ by over 2 eV. The precursor's carbon has no sink in the model's main runs, so any that stays shuts the face, and limits the growth by assumption. A lack of deposition by the precursor alone, or a window's upper end, is therefore no sign that it's stable. In the other limit, if its carbon can also become graphite with no barrier, which may be too easy, the precursor alone still stops up to 650 °C in rev-vdW-DF2. Other residues, or fragments that don't reach bare C, can still shut the face, so that is no sign of stability either. Near or below the simulated amounts of F*, DFT's layers rebuild the face or react, so their saturation is unsure, and a real face may go on reacting.", "rev-vdW-DF2": 323.0, "r²SCAN+rVV10": 323.0, "optB88-vdW": 323.0, "RPBE": 323.0}, {"member": "Cu(hfac)2", "note": "Perhaps lower in rev-vdW-DF2, r²SCAN+rVV10, optB88-vdW and RPBE. As the precursor lands, a ligand already lets go of much of its hold on the metal, so its binding includes that, and its first barriers aren't those of the whole molecule. Whether a search finds such a form is partly chance, and can make similar precursors' binding differ by over 2 eV. The precursor's carbon has no sink in the model's main runs, so any that stays shuts the face, and limits the growth by assumption. A lack of deposition by the precursor alone, or a window's upper end, is therefore no sign that it's stable. In the other limit, if its carbon can also become graphite with no barrier, which may be too easy, the precursor alone still stops up to 650 °C in rev-vdW-DF2. Other residues, or fragments that don't reach bare C, can still shut the face, so that is no sign of stability either. Near or below the simulated amounts of F*, DFT's layers rebuild the face or react, so their saturation is unsure, and a real face may go on reacting.", "rev-vdW-DF2": 323.0, "r²SCAN+rVV10": 323.0, "optB88-vdW": 323.0, "RPBE": 323.0}, {"member": "[Cu(Me-amd)]2", "note": "Any metal from the precursor by itself grows at this compound face's rates, though it would soon cover the face, so such growth may be false. As the precursor lands, a ligand already lets go of much of its hold on the metal, so its binding includes that, and its first barriers aren't those of the whole molecule. Whether a search finds such a form is partly chance, and can make similar precursors' binding differ by over 2 eV. The precursor's carbon has no sink in the model's main runs, so any that stays shuts the face, and limits the growth by assumption. A lack of deposition by the precursor alone, or a window's upper end, is therefore no sign that it's stable. In the other limit, if its carbon can also become graphite with no barrier, which may be too easy, the precursor alone first goes on depositing at 400 °C in rev-vdW-DF2. Only bare C atoms and chains become graphite, so any other fragments can jam the face, and delay that by over 100 K. Near or below the simulated amounts of Cu*, Me-amd*, C* and N*, DFT's layers rebuild the face or react, so their saturation is unsure, and a real face may go on reacting.", "rev-vdW-DF2": 398.0, "r²SCAN+rVV10": 373.0, "optB88-vdW": 398.0, "RPBE": 448.0}, {"member": "[Cu(iPr-amd)]2", "note": "With shared crowding, 498 K. Any metal from the precursor by itself grows at this compound face's rates, though it would soon cover the face, so such growth may be false. As the precursor lands, a ligand already lets go of much of its hold on the metal, so its binding includes that, and its first barriers aren't those of the whole molecule. Whether a search finds such a form is partly chance, and can make similar precursors' binding differ by over 2 eV. The precursor's carbon has no sink in the model's main runs, so any that stays shuts the face, and limits the growth by assumption. A lack of deposition by the precursor alone, or a window's upper end, is therefore no sign that it's stable. In the other limit, if its carbon can also become graphite with no barrier, which may be too easy, the precursor alone first goes on depositing at 400 °C in rev-vdW-DF2. Only bare C atoms and chains become graphite, so any other fragments can jam the face, and delay that by over 100 K. Near or below the simulated amounts of Cu*, iPr-amd*, C* and N*, DFT's layers rebuild the face or react, so their saturation is unsure, and a real face may go on reacting.", "rev-vdW-DF2": 398.0, "r²SCAN+rVV10": 423.0, "optB88-vdW": 398.0, "RPBE": 448.0}], "agreement": {"margin": 25.0, "all methods but RPBE": {"on_each_member's_sign": {"agree": 9, "disagree": 0}, "on_each_pair's_order": {"agree": 21, "disagree": 0, "too_close_to_tell": 15}}, "all methods": {"on_each_member's_sign": {"agree": 9, "disagree": 0}, "on_each_pair's_order": {"agree": 20, "disagree": 0, "too_close_to_tell": 16}}, "r²SCAN+rVV10 against rev-vdW-DF2": {"on_each_member's_sign": {"agree": 9, "disagree": 0}, "on_each_pair's_order": {"agree": 21, "disagree": 0, "too_close_to_tell": 15}, "mean_difference": 0.0, "mean_absolute_difference_as_percent_of_the_mean_size": 1.5, "mean_absolute_difference_in_changes_between_members_as_percent_of_their_mean_size": 19.5}, "optB88-vdW against rev-vdW-DF2": {"on_each_member's_sign": {"agree": 9, "disagree": 0}, "on_each_pair's_order": {"agree": 22, "disagree": 0, "too_close_to_tell": 14}, "mean_difference": 0.0, "mean_absolute_difference_as_percent_of_the_mean_size": 1.5, "mean_absolute_difference_in_changes_between_members_as_percent_of_their_mean_size": 19.5}, "RPBE against rev-vdW-DF2": {"on_each_member's_sign": {"agree": 8, "disagree": 0}, "on_each_pair's_order": {"agree": 15, "disagree": 0, "too_close_to_tell": 13}, "mean_difference": 25.0, "mean_absolute_difference_as_percent_of_the_mean_size": 7.0, "mean_absolute_difference_in_changes_between_members_as_percent_of_their_mean_size": 54.2}}}, {"quantity": "the lowest temperature at which the precursor by itself goes on depositing if its carbon can also become graphite with no barrier, in K", "methods_and_checks": ["Our own mean-field simulations of thermal ALD on one face of the film, every 25 °C from 50 to 650 °C, with rate constants from plane-wave DFT: rev-vdW-DF2's structures and vibrations, and each functional's single points. Doses are 10 Pa of the precursor for 2 s and 100 Pa of each co-reactant for 10 s. optB88-vdW is close kin to rev-vdW-DF2, and RPBE has no dispersion, which can give a molecule a false barrier to landing. The model has only the film's own surface and buries free carbon only where a quantity says so, so it can miss the decomposition that ends a real window. It assumes that by-products never return, so that an uphill cycle can run, that a dose of Si or B limits itself, and that just one layer of a compound film can react in a cycle, and mixes freely. It also assumes that H and a co-reactant's own species don't crowd the precursor's, though in DFT's layers they do. Many windows rest on that, so a note gives rev-vdW-DF2's value with shared crowding where it differs. Each cycle has its own list of steps, whose choice can change a carbon-bearing precursor's growth hundreds of times, and decide whether there is any. A full layer can jam, since a step's products need their whole size in it, which can give a false lack of growth. Growth can be very sensitive to those sizes: making one residue 7% smaller cut one cycle's a hundredfold, and giving fragments that differ only in H their own sizes, in place of one, moved some onsets by over 200 K, in several functionals alike. Growth counts as the film's where it's near its composition, the precursor doesn't go on depositing with its residues, and no one foreign solid stays favoured, with over one atom a nm² of its foreign elements on the face, through all the doses (in unlimited growth, the precursor's) of the last cycle, or of most of the last ones where they swing. One usually is after some dose, so a real film may be impure. Growth doesn't count as self-limited where a longer dose of the precursor, or of a co-reactant with Al or Zn, was found to raise the deposit steeply, to several layers. All four functionals put every checked deposition from a halide, a carbonyl or RuO4 too far uphill, by about half of its enthalpy's mean size, so a lack of growth, or etching, may be false even where they agree. This model missed our pass mark against published processes (70% of each outcome right, and temperatures within 50 K, better than guessing their median and 75% in order). So did an earlier version, whose cases guided its changes. It ran at its own doses, on flat faces, and is fitted to no case, but wasn't built blind to any. Growth counted, self-limited or not, at any temperature that the paper tried, unless one foreign solid stayed favoured. The figures are rev-vdW-DF2's. Its new cases are too few for a pass. Of 6 processes that grew the metal, it grew it in 3, but all of those are just old cases with one more dose. In 6 that grew an oxide or a nitride, it grew no metal, but nothing else either. For 7 precursors, its temperatures of decomposition were a mean 219 K from the published ones (42% of the absolute temperature; +162 K with its sign), or 120 K (23%; +40 K) if their carbon can become graphite, against 85 K for guessing their median. Many of the published ones are only upper bounds, and one is disputed. On the old cases, which are no test of the changes, it grew the metal in 19 of the 24 that did (RPBE in 4, and rev-vdW-DF2 in 2 if every adsorbate crowds every other), and wrongly in 3 of the 11 that didn't. It was off by 78 K (16%; +58 K) in 18 lowest reported temperatures of growth, against 47 K for guessing, and by 267 K (50%; +255 K) in 8 of decomposition, or 126 K (24%; +37 K) with graphite, against 86 K. Temperatures outside 50 to 650 °C count as those ends, and without graphite 9 of the 15 precursors didn't decompose below 650 °C. Most of the processes that grew the metal burn the ligands of Ru, Rh or Ir, and none confirms the model's growth from a chloride, or of a silicide or an aluminide. The model also missed our pass mark on published processes for Co, Cu, Ni, Pt, W and four nitrides, with no silicide or aluminide among them. They were listed beforehand, but the model was then changed after runs on closely related cycles, and a few weren't calculated. In rev-vdW-DF2 it grew the metal in 13 of 15 that did (7 if every adsorbate crowds every other, and 4 in RPBE), though two of those were only a Cu precursor's own decomposition. The count stayed at 13 until more of nitrogen's steps were added, which made it 14, but that came after these results had been seen, so the gain is no test. It grew the metal in just 2 of 12 more that had been set aside as poorer tests. It grew a conducting nitride in 2 of 10 that did, and only from 450 °C. Of 28 that gave an oxide, another nitride or nothing, it wrongly grew the conductor in 11 (4 with that crowding), and nothing in 14. With O₂ or O₃ as the only co-reactant, all 12 processes of Co, Cu, Ni and W really gave oxides, but it gave the metal in 7. It was off by a mean 122 K (23% of the absolute temperature; +89 K with its sign) in 11 lowest reported temperatures of growth, most of all on the nitrides, against 79 K for guessing their median. In 11 temperatures of decomposition, many only bounds and none on Cu or Ni, it was off by 264 K (51%; +264 K), or 135 K (26%; +84 K) with graphite, against 66 K. Those figures count as 650 °C the 2 that didn't grow below that, and the 7 that didn't decompose (1 with graphite)."], "members": [{"member": "Cu(P(CH3)3)(acac)", "note": "No temperature can be given in rev-vdW-DF2, r²SCAN+rVV10, optB88-vdW and RPBE. Any metal from the precursor by itself grows at this compound face's rates, though it would soon cover the face, so such growth may be false. As the precursor lands, a ligand already lets go of much of its hold on the metal, so its binding includes that, and its first barriers aren't those of the whole molecule. Whether a search finds such a form is partly chance, and can make similar precursors' binding differ by over 2 eV. The precursor's carbon has no sink in the model's main runs, so any that stays shuts the face, and limits the growth by assumption. A lack of deposition by the precursor alone, or a window's upper end, is therefore no sign that it's stable. In the other limit, if its carbon can also become graphite with no barrier, which may be too easy, the precursor alone still stops up to 650 °C in rev-vdW-DF2. Other residues, or fragments that don't reach bare C, can still shut the face, so that is no sign of stability either. Near or below the simulated amounts of O*, DFT's layers rebuild the face or react, so their saturation is unsure, and a real face may go on reacting."}, {"member": "Cu(P(CH3)3)Cp", "note": "With shared crowding, 648 K. As the precursor lands, a ligand already lets go of much of its hold on the metal, so its binding includes that, and its first barriers aren't those of the whole molecule. Whether a search finds such a form is partly chance, and can make similar precursors' binding differ by over 2 eV. The precursor's carbon has no sink in the model's main runs, so any that stays shuts the face, and limits the growth by assumption. A lack of deposition by the precursor alone, or a window's upper end, is therefore no sign that it's stable. In the other limit, if its carbon can also become graphite with no barrier, which may be too easy, the precursor alone first goes on depositing at 350 °C in rev-vdW-DF2. Only bare C atoms and chains become graphite, so any other fragments can jam the face, and delay that by over 100 K. Near or below the simulated amounts of Cu* and CH3CH(CH2)CH3*, DFT's layers rebuild the face or react, so their saturation is unsure, and a real face may go on reacting.", "rev-vdW-DF2": 623.0, "r²SCAN+rVV10": 673.0, "optB88-vdW": 598.0, "RPBE": 648.0}, {"member": "Cu(acac)2", "note": "No temperature can be given in rev-vdW-DF2, r²SCAN+rVV10, optB88-vdW and RPBE. Any metal from the precursor by itself grows at this compound face's rates, though it would soon cover the face, so such growth may be false. As the precursor lands, a ligand already lets go of much of its hold on the metal, so its binding includes that, and its first barriers aren't those of the whole molecule. Whether a search finds such a form is partly chance, and can make similar precursors' binding differ by over 2 eV. The precursor's carbon has no sink in the model's main runs, so any that stays shuts the face, and limits the growth by assumption. A lack of deposition by the precursor alone, or a window's upper end, is therefore no sign that it's stable. In the other limit, if its carbon can also become graphite with no barrier, which may be too easy, the precursor alone still stops up to 650 °C in rev-vdW-DF2. Other residues, or fragments that don't reach bare C, can still shut the face, so that is no sign of stability either. Near or below the simulated amounts of O*, DFT's layers rebuild the face or react, so their saturation is unsure, and a real face may go on reacting."}, {"member": "Cu(dmap)2", "note": "No temperature can be given in rev-vdW-DF2, r²SCAN+rVV10, optB88-vdW and RPBE. As the precursor lands, a ligand already lets go of much of its hold on the metal, so its binding includes that, and its first barriers aren't those of the whole molecule. Whether a search finds such a form is partly chance, and can make similar precursors' binding differ by over 2 eV. The precursor's carbon has no sink in the model's main runs, so any that stays shuts the face, and limits the growth by assumption. A lack of deposition by the precursor alone, or a window's upper end, is therefore no sign that it's stable. In the other limit, if its carbon can also become graphite with no barrier, which may be too easy, the precursor alone still stops up to 650 °C in rev-vdW-DF2. Other residues, or fragments that don't reach bare C, can still shut the face, so that is no sign of stability either. Near or below the simulated amounts of Cu*, dmap* and O*, DFT's layers rebuild the face or react, so their saturation is unsure, and a real face may go on reacting."}, {"member": "Cu(hfac)(cod)", "note": "No temperature can be given in rev-vdW-DF2, r²SCAN+rVV10, optB88-vdW and RPBE. As the precursor lands, a ligand already lets go of much of its hold on the metal, so its binding includes that, and its first barriers aren't those of the whole molecule. Whether a search finds such a form is partly chance, and can make similar precursors' binding differ by over 2 eV. The precursor's carbon has no sink in the model's main runs, so any that stays shuts the face, and limits the growth by assumption. A lack of deposition by the precursor alone, or a window's upper end, is therefore no sign that it's stable. In the other limit, if its carbon can also become graphite with no barrier, which may be too easy, the precursor alone still stops up to 650 °C in rev-vdW-DF2. Other residues, or fragments that don't reach bare C, can still shut the face, so that is no sign of stability either. Near or below the simulated amounts of F*, DFT's layers rebuild the face or react, so their saturation is unsure, and a real face may go on reacting."}, {"member": "Cu(hfac)(vtms)", "note": "No temperature can be given in rev-vdW-DF2, r²SCAN+rVV10, optB88-vdW and RPBE. As the precursor lands, a ligand already lets go of much of its hold on the metal, so its binding includes that, and its first barriers aren't those of the whole molecule. Whether a search finds such a form is partly chance, and can make similar precursors' binding differ by over 2 eV. The precursor's carbon has no sink in the model's main runs, so any that stays shuts the face, and limits the growth by assumption. A lack of deposition by the precursor alone, or a window's upper end, is therefore no sign that it's stable. In the other limit, if its carbon can also become graphite with no barrier, which may be too easy, the precursor alone still stops up to 650 °C in rev-vdW-DF2. Other residues, or fragments that don't reach bare C, can still shut the face, so that is no sign of stability either. Near or below the simulated amounts of F*, DFT's layers rebuild the face or react, so their saturation is unsure, and a real face may go on reacting."}, {"member": "Cu(hfac)2", "note": "No temperature can be given in rev-vdW-DF2, r²SCAN+rVV10, optB88-vdW and RPBE. As the precursor lands, a ligand already lets go of much of its hold on the metal, so its binding includes that, and its first barriers aren't those of the whole molecule. Whether a search finds such a form is partly chance, and can make similar precursors' binding differ by over 2 eV. The precursor's carbon has no sink in the model's main runs, so any that stays shuts the face, and limits the growth by assumption. A lack of deposition by the precursor alone, or a window's upper end, is therefore no sign that it's stable. In the other limit, if its carbon can also become graphite with no barrier, which may be too easy, the precursor alone still stops up to 650 °C in rev-vdW-DF2. Other residues, or fragments that don't reach bare C, can still shut the face, so that is no sign of stability either. Near or below the simulated amounts of F*, DFT's layers rebuild the face or react, so their saturation is unsure, and a real face may go on reacting."}, {"member": "[Cu(Me-amd)]2", "note": "With shared crowding, 523 K. Any metal from the precursor by itself grows at this compound face's rates, though it would soon cover the face, so such growth may be false. As the precursor lands, a ligand already lets go of much of its hold on the metal, so its binding includes that, and its first barriers aren't those of the whole molecule. Whether a search finds such a form is partly chance, and can make similar precursors' binding differ by over 2 eV. The precursor's carbon has no sink in the model's main runs, so any that stays shuts the face, and limits the growth by assumption. A lack of deposition by the precursor alone, or a window's upper end, is therefore no sign that it's stable. In the other limit, if its carbon can also become graphite with no barrier, which may be too easy, the precursor alone first goes on depositing at 400 °C in rev-vdW-DF2. Only bare C atoms and chains become graphite, so any other fragments can jam the face, and delay that by over 100 K. Near or below the simulated amounts of Cu*, Me-amd*, C* and N*, DFT's layers rebuild the face or react, so their saturation is unsure, and a real face may go on reacting.", "rev-vdW-DF2": 673.0, "r²SCAN+rVV10": 723.0, "optB88-vdW": 423.0, "RPBE": 523.0}, {"member": "[Cu(iPr-amd)]2", "note": "With shared crowding, 698 K. Any metal from the precursor by itself grows at this compound face's rates, though it would soon cover the face, so such growth may be false. As the precursor lands, a ligand already lets go of much of its hold on the metal, so its binding includes that, and its first barriers aren't those of the whole molecule. Whether a search finds such a form is partly chance, and can make similar precursors' binding differ by over 2 eV. The precursor's carbon has no sink in the model's main runs, so any that stays shuts the face, and limits the growth by assumption. A lack of deposition by the precursor alone, or a window's upper end, is therefore no sign that it's stable. In the other limit, if its carbon can also become graphite with no barrier, which may be too easy, the precursor alone first goes on depositing at 400 °C in rev-vdW-DF2. Only bare C atoms and chains become graphite, so any other fragments can jam the face, and delay that by over 100 K. Near or below the simulated amounts of Cu*, iPr-amd*, C* and N*, DFT's layers rebuild the face or react, so their saturation is unsure, and a real face may go on reacting.", "rev-vdW-DF2": 673.0, "r²SCAN+rVV10": 498.0, "optB88-vdW": 723.0, "RPBE": 523.0}], "agreement": {"margin": 25.0, "all methods but RPBE": {"on_each_member's_sign": {"agree": 3, "disagree": 0}, "on_each_pair's_order": {"agree": 0, "disagree": 3}}, "all methods": {"on_each_member's_sign": {"agree": 3, "disagree": 0}, "on_each_pair's_order": {"agree": 0, "disagree": 3}}, "r²SCAN+rVV10 against rev-vdW-DF2": {"on_each_member's_sign": {"agree": 3, "disagree": 0}, "on_each_pair's_order": {"agree": 1, "disagree": 1, "too_close_to_tell": 1}, "mean_difference": -25.0, "mean_absolute_difference_as_percent_of_the_mean_size": 14.0, "mean_absolute_difference_in_changes_between_members_as_percent_of_their_mean_size": 450.0}, "optB88-vdW against rev-vdW-DF2": {"on_each_member's_sign": {"agree": 3, "disagree": 0}, "on_each_pair's_order": {"agree": 1, "disagree": 1, "too_close_to_tell": 1}, "mean_difference": -75.0, "mean_absolute_difference_as_percent_of_the_mean_size": 16.5, "mean_absolute_difference_in_changes_between_members_as_percent_of_their_mean_size": 600.0}, "RPBE against rev-vdW-DF2": {"on_each_member's_sign": {"agree": 3, "disagree": 0}, "on_each_pair's_order": {"agree": 0, "disagree": 2, "too_close_to_tell": 1}, "mean_difference": -91.7, "mean_absolute_difference_as_percent_of_the_mean_size": 16.5, "mean_absolute_difference_in_changes_between_members_as_percent_of_their_mean_size": 350.0}}}, {"quantity": "the width of the film's window of self-limited growth up to 400 °C, in K (25 for each temperature in it)", "methods_and_checks": ["Our own mean-field simulations of thermal ALD on one face of the film, every 25 °C from 50 to 650 °C, with rate constants from plane-wave DFT: rev-vdW-DF2's structures and vibrations, and each functional's single points. Doses are 10 Pa of the precursor for 2 s and 100 Pa of each co-reactant for 10 s. optB88-vdW is close kin to rev-vdW-DF2, and RPBE has no dispersion, which can give a molecule a false barrier to landing. The model has only the film's own surface and buries free carbon only where a quantity says so, so it can miss the decomposition that ends a real window. It assumes that by-products never return, so that an uphill cycle can run, that a dose of Si or B limits itself, and that just one layer of a compound film can react in a cycle, and mixes freely. It also assumes that H and a co-reactant's own species don't crowd the precursor's, though in DFT's layers they do. Many windows rest on that, so a note gives rev-vdW-DF2's value with shared crowding where it differs. Each cycle has its own list of steps, whose choice can change a carbon-bearing precursor's growth hundreds of times, and decide whether there is any. A full layer can jam, since a step's products need their whole size in it, which can give a false lack of growth. Growth can be very sensitive to those sizes: making one residue 7% smaller cut one cycle's a hundredfold, and giving fragments that differ only in H their own sizes, in place of one, moved some onsets by over 200 K, in several functionals alike. Growth counts as the film's where it's near its composition, the precursor doesn't go on depositing with its residues, and no one foreign solid stays favoured, with over one atom a nm² of its foreign elements on the face, through all the doses (in unlimited growth, the precursor's) of the last cycle, or of most of the last ones where they swing. One usually is after some dose, so a real film may be impure. Growth doesn't count as self-limited where a longer dose of the precursor, or of a co-reactant with Al or Zn, was found to raise the deposit steeply, to several layers. All four functionals put every checked deposition from a halide, a carbonyl or RuO4 too far uphill, by about half of its enthalpy's mean size, so a lack of growth, or etching, may be false even where they agree. This model missed our pass mark against published processes (70% of each outcome right, and temperatures within 50 K, better than guessing their median and 75% in order). So did an earlier version, whose cases guided its changes. It ran at its own doses, on flat faces, and is fitted to no case, but wasn't built blind to any. Growth counted, self-limited or not, at any temperature that the paper tried, unless one foreign solid stayed favoured. The figures are rev-vdW-DF2's. Its new cases are too few for a pass. Of 6 processes that grew the metal, it grew it in 3, but all of those are just old cases with one more dose. In 6 that grew an oxide or a nitride, it grew no metal, but nothing else either. For 7 precursors, its temperatures of decomposition were a mean 219 K from the published ones (42% of the absolute temperature; +162 K with its sign), or 120 K (23%; +40 K) if their carbon can become graphite, against 85 K for guessing their median. Many of the published ones are only upper bounds, and one is disputed. On the old cases, which are no test of the changes, it grew the metal in 19 of the 24 that did (RPBE in 4, and rev-vdW-DF2 in 2 if every adsorbate crowds every other), and wrongly in 3 of the 11 that didn't. It was off by 78 K (16%; +58 K) in 18 lowest reported temperatures of growth, against 47 K for guessing, and by 267 K (50%; +255 K) in 8 of decomposition, or 126 K (24%; +37 K) with graphite, against 86 K. Temperatures outside 50 to 650 °C count as those ends, and without graphite 9 of the 15 precursors didn't decompose below 650 °C. Most of the processes that grew the metal burn the ligands of Ru, Rh or Ir, and none confirms the model's growth from a chloride, or of a silicide or an aluminide. The model also missed our pass mark on published processes for Co, Cu, Ni, Pt, W and four nitrides, with no silicide or aluminide among them. They were listed beforehand, but the model was then changed after runs on closely related cycles, and a few weren't calculated. In rev-vdW-DF2 it grew the metal in 13 of 15 that did (7 if every adsorbate crowds every other, and 4 in RPBE), though two of those were only a Cu precursor's own decomposition. The count stayed at 13 until more of nitrogen's steps were added, which made it 14, but that came after these results had been seen, so the gain is no test. It grew the metal in just 2 of 12 more that had been set aside as poorer tests. It grew a conducting nitride in 2 of 10 that did, and only from 450 °C. Of 28 that gave an oxide, another nitride or nothing, it wrongly grew the conductor in 11 (4 with that crowding), and nothing in 14. With O₂ or O₃ as the only co-reactant, all 12 processes of Co, Cu, Ni and W really gave oxides, but it gave the metal in 7. It was off by a mean 122 K (23% of the absolute temperature; +89 K with its sign) in 11 lowest reported temperatures of growth, most of all on the nitrides, against 79 K for guessing their median. In 11 temperatures of decomposition, many only bounds and none on Cu or Ni, it was off by 264 K (51%; +264 K), or 135 K (26%; +84 K) with graphite, against 66 K. Those figures count as 650 °C the 2 that didn't grow below that, and the 7 that didn't decompose (1 with graphite)."], "members": [{"member": "Cu(P(CH3)3)(acac)", "note": "Any metal from the precursor by itself grows at this compound face's rates, though it would soon cover the face, so such growth may be false. As the precursor lands, a ligand already lets go of much of its hold on the metal, so its binding includes that, and its first barriers aren't those of the whole molecule. Whether a search finds such a form is partly chance, and can make similar precursors' binding differ by over 2 eV. The precursor's carbon has no sink in the model's main runs, so any that stays shuts the face, and limits the growth by assumption. A lack of deposition by the precursor alone, or a window's upper end, is therefore no sign that it's stable. In the other limit, if its carbon can also become graphite with no barrier, which may be too easy, the precursor alone still stops up to 650 °C in rev-vdW-DF2. Other residues, or fragments that don't reach bare C, can still shut the face, so that is no sign of stability either. At 300 °C in rev-vdW-DF2; 350 °C in optB88-vdW, where no growth is given, Cu starts to deposit within 200 more cycles, though perhaps not as the pure film. A functional was run so long at one temperature at most, so growth may start late at others too. At 325 °C in rev-vdW-DF2; 400 °C in r²SCAN+rVV10 the cycles don't settle, but swing, and their mean is given. Such swings need the model's uniform layer, and may not be real. Near or below the simulated amounts of O*, DFT's layers rebuild the face or react, so their saturation is unsure, and a real face may go on reacting.", "rev-vdW-DF2": 0.0, "r²SCAN+rVV10": 0.0, "optB88-vdW": 0.0, "RPBE": 0.0}, {"member": "Cu(P(CH3)3)Cp", "note": "As the precursor lands, a ligand already lets go of much of its hold on the metal, so its binding includes that, and its first barriers aren't those of the whole molecule. Whether a search finds such a form is partly chance, and can make similar precursors' binding differ by over 2 eV. The precursor's carbon has no sink in the model's main runs, so any that stays shuts the face, and limits the growth by assumption. A lack of deposition by the precursor alone, or a window's upper end, is therefore no sign that it's stable. In the other limit, if its carbon can also become graphite with no barrier, which may be too easy, the precursor alone first goes on depositing at 350 °C in rev-vdW-DF2. Only bare C atoms and chains become graphite, so any other fragments can jam the face, and delay that by over 100 K. In rev-vdW-DF2 at 100 to 400 °C a dose converts or removes nearly all of the main solid in the one layer within reach, so with a deeper reach it might go on. Near or below the simulated amounts of Cu* and CH3CH(CH2)CH3*, DFT's layers rebuild the face or react, so their saturation is unsure, and a real face may go on reacting.", "rev-vdW-DF2": 0.0, "r²SCAN+rVV10": 0.0, "optB88-vdW": 0.0, "RPBE": 0.0}, {"member": "Cu(acac)2", "note": "Any metal from the precursor by itself grows at this compound face's rates, though it would soon cover the face, so such growth may be false. As the precursor lands, a ligand already lets go of much of its hold on the metal, so its binding includes that, and its first barriers aren't those of the whole molecule. Whether a search finds such a form is partly chance, and can make similar precursors' binding differ by over 2 eV. The precursor's carbon has no sink in the model's main runs, so any that stays shuts the face, and limits the growth by assumption. A lack of deposition by the precursor alone, or a window's upper end, is therefore no sign that it's stable. In the other limit, if its carbon can also become graphite with no barrier, which may be too easy, the precursor alone still stops up to 650 °C in rev-vdW-DF2. Other residues, or fragments that don't reach bare C, can still shut the face, so that is no sign of stability either. Near or below the simulated amounts of O*, DFT's layers rebuild the face or react, so their saturation is unsure, and a real face may go on reacting.", "rev-vdW-DF2": 0.0, "r²SCAN+rVV10": 0.0, "optB88-vdW": 0.0, "RPBE": 0.0}, {"member": "Cu(dmap)2", "note": "As the precursor lands, a ligand already lets go of much of its hold on the metal, so its binding includes that, and its first barriers aren't those of the whole molecule. Whether a search finds such a form is partly chance, and can make similar precursors' binding differ by over 2 eV. The precursor's carbon has no sink in the model's main runs, so any that stays shuts the face, and limits the growth by assumption. A lack of deposition by the precursor alone, or a window's upper end, is therefore no sign that it's stable. In the other limit, if its carbon can also become graphite with no barrier, which may be too easy, the precursor alone still stops up to 650 °C in rev-vdW-DF2. Other residues, or fragments that don't reach bare C, can still shut the face, so that is no sign of stability either. Near or below the simulated amounts of Cu*, dmap* and O*, DFT's layers rebuild the face or react, so their saturation is unsure, and a real face may go on reacting.", "rev-vdW-DF2": 0.0, "r²SCAN+rVV10": 0.0, "optB88-vdW": 0.0, "RPBE": 0.0}, {"member": "Cu(hfac)(cod)", "note": "As the precursor lands, a ligand already lets go of much of its hold on the metal, so its binding includes that, and its first barriers aren't those of the whole molecule. Whether a search finds such a form is partly chance, and can make similar precursors' binding differ by over 2 eV. The precursor's carbon has no sink in the model's main runs, so any that stays shuts the face, and limits the growth by assumption. A lack of deposition by the precursor alone, or a window's upper end, is therefore no sign that it's stable. In the other limit, if its carbon can also become graphite with no barrier, which may be too easy, the precursor alone still stops up to 650 °C in rev-vdW-DF2. Other residues, or fragments that don't reach bare C, can still shut the face, so that is no sign of stability either. Near or below the simulated amounts of F*, DFT's layers rebuild the face or react, so their saturation is unsure, and a real face may go on reacting.", "rev-vdW-DF2": 0.0, "r²SCAN+rVV10": 0.0, "optB88-vdW": 0.0, "RPBE": 0.0}, {"member": "Cu(hfac)(vtms)", "note": "As the precursor lands, a ligand already lets go of much of its hold on the metal, so its binding includes that, and its first barriers aren't those of the whole molecule. Whether a search finds such a form is partly chance, and can make similar precursors' binding differ by over 2 eV. The precursor's carbon has no sink in the model's main runs, so any that stays shuts the face, and limits the growth by assumption. A lack of deposition by the precursor alone, or a window's upper end, is therefore no sign that it's stable. In the other limit, if its carbon can also become graphite with no barrier, which may be too easy, the precursor alone still stops up to 650 °C in rev-vdW-DF2. Other residues, or fragments that don't reach bare C, can still shut the face, so that is no sign of stability either. Near or below the simulated amounts of F*, DFT's layers rebuild the face or react, so their saturation is unsure, and a real face may go on reacting.", "rev-vdW-DF2": 0.0, "r²SCAN+rVV10": 0.0, "optB88-vdW": 0.0, "RPBE": 0.0}, {"member": "Cu(hfac)2", "note": "As the precursor lands, a ligand already lets go of much of its hold on the metal, so its binding includes that, and its first barriers aren't those of the whole molecule. Whether a search finds such a form is partly chance, and can make similar precursors' binding differ by over 2 eV. The precursor's carbon has no sink in the model's main runs, so any that stays shuts the face, and limits the growth by assumption. A lack of deposition by the precursor alone, or a window's upper end, is therefore no sign that it's stable. In the other limit, if its carbon can also become graphite with no barrier, which may be too easy, the precursor alone still stops up to 650 °C in rev-vdW-DF2. Other residues, or fragments that don't reach bare C, can still shut the face, so that is no sign of stability either. Near or below the simulated amounts of F*, DFT's layers rebuild the face or react, so their saturation is unsure, and a real face may go on reacting.", "rev-vdW-DF2": 0.0, "r²SCAN+rVV10": 0.0, "optB88-vdW": 0.0, "RPBE": 0.0}, {"member": "[Cu(Me-amd)]2", "note": "Any metal from the precursor by itself grows at this compound face's rates, though it would soon cover the face, so such growth may be false. As the precursor lands, a ligand already lets go of much of its hold on the metal, so its binding includes that, and its first barriers aren't those of the whole molecule. Whether a search finds such a form is partly chance, and can make similar precursors' binding differ by over 2 eV. The precursor's carbon has no sink in the model's main runs, so any that stays shuts the face, and limits the growth by assumption. A lack of deposition by the precursor alone, or a window's upper end, is therefore no sign that it's stable. In the other limit, if its carbon can also become graphite with no barrier, which may be too easy, the precursor alone first goes on depositing at 400 °C in rev-vdW-DF2. Only bare C atoms and chains become graphite, so any other fragments can jam the face, and delay that by over 100 K. Growth counts as self-limited at 325 to 350 °C in RPBE, though it's unlimited at a lower temperature. Only thresholds tell the two apart, so it may still rise in step with the dose. In rev-vdW-DF2 at 125 and 375 to 400 °C a dose converts or removes nearly all of the main solid in the one layer within reach, so with a deeper reach it might go on. Near or below the simulated amounts of Cu*, Me-amd*, C* and N*, DFT's layers rebuild the face or react, so their saturation is unsure, and a real face may go on reacting.", "rev-vdW-DF2": 0.0, "r²SCAN+rVV10": 0.0, "optB88-vdW": 0.0, "RPBE": 0.0}, {"member": "[Cu(iPr-amd)]2", "note": "Any metal from the precursor by itself grows at this compound face's rates, though it would soon cover the face, so such growth may be false. As the precursor lands, a ligand already lets go of much of its hold on the metal, so its binding includes that, and its first barriers aren't those of the whole molecule. Whether a search finds such a form is partly chance, and can make similar precursors' binding differ by over 2 eV. The precursor's carbon has no sink in the model's main runs, so any that stays shuts the face, and limits the growth by assumption. A lack of deposition by the precursor alone, or a window's upper end, is therefore no sign that it's stable. In the other limit, if its carbon can also become graphite with no barrier, which may be too easy, the precursor alone first goes on depositing at 400 °C in rev-vdW-DF2. Only bare C atoms and chains become graphite, so any other fragments can jam the face, and delay that by over 100 K. At 225, 275 and 325 to 350 °C in r²SCAN+rVV10; 350 °C in optB88-vdW the cycles don't settle, but swing, and their mean is given. Such swings need the model's uniform layer, and may not be real. In rev-vdW-DF2 at 100, 150 and 225 to 400 °C a dose converts or removes nearly all of the main solid in the one layer within reach, so with a deeper reach it might go on. Near or below the simulated amounts of Cu*, iPr-amd*, C* and N*, DFT's layers rebuild the face or react, so their saturation is unsure, and a real face may go on reacting.", "rev-vdW-DF2": 0.0, "r²SCAN+rVV10": 0.0, "optB88-vdW": 0.0, "RPBE": 0.0}, {"member": "[CuCl]3", "note": "For this halide the functionals may err downhill. rev-vdW-DF2's enthalpy of 1/4 [CuCl]4(g) → Cu(s) + 1/2 Cl2(g) at 25 °C is 0.72 eV, 28% under ωB97M-V's 1.00 (which uses the metal's measured sublimation), and optB88-vdW's is near it. So their growth, above all by the precursor alone, may be false or begin too cold. Any metal from the precursor by itself grows at this compound face's rates, though it would soon cover the face, so such growth may be false. In rev-vdW-DF2 CuCl's dose is over 10,000 times its vapour pressure at 50 °C, so it would probably just condense there. The model doesn't let it, so any growth there may be false. At 150 °C in r²SCAN+rVV10 the cycles don't settle, but swing, and their mean is given. Such swings need the model's uniform layer, and may not be real. In rev-vdW-DF2 at 100 to 400 °C a dose converts or removes nearly all of the main solid in the one layer within reach, so with a deeper reach it might go on. Near or below the simulated amounts of Cu*, CH3CH(CH2)CH3* and Cl*, DFT's layers rebuild the face or react, so their saturation is unsure, and a real face may go on reacting.", "rev-vdW-DF2": 0.0, "r²SCAN+rVV10": 0.0, "optB88-vdW": 0.0, "RPBE": 0.0}, {"member": "[CuI]3", "note": "For this halide the functionals may err downhill. rev-vdW-DF2's enthalpy of 1/4 [CuI]4(g) → Cu(s) + 1/2 I2(g) at 25 °C is 0.16 eV, 62% under ωB97M-V's 0.42 (which uses the metal's measured sublimation), and optB88-vdW's is near it. So their growth, above all by the precursor alone, may be false or begin too cold. Any metal from the precursor by itself grows at this compound face's rates, though it would soon cover the face, so such growth may be false. In rev-vdW-DF2 CuI's dose is over 10,000 times its vapour pressure at 50 to 175 °C, so it would probably just condense there. The model doesn't let it, so any growth there may be false. In rev-vdW-DF2 at 100 to 175 °C a dose converts or removes nearly all of the main solid in the one layer within reach, so with a deeper reach it might go on. Near or below the simulated amounts of Cu*, CH3CH(CH2)CH3* and I*, DFT's layers rebuild the face or react, so their saturation is unsure, and a real face may go on reacting.", "rev-vdW-DF2": 0.0, "r²SCAN+rVV10": 0.0, "optB88-vdW": 0.0, "RPBE": 0.0}], "agreement": {"margin": 25.0, "all methods but RPBE": {"on_each_member's_sign": {"agree": 0, "disagree": 0, "too_close_to_tell": 11}, "on_each_pair's_order": {"agree": 0, "disagree": 0, "too_close_to_tell": 55}}, "all methods": {"on_each_member's_sign": {"agree": 0, "disagree": 0, "too_close_to_tell": 11}, "on_each_pair's_order": {"agree": 0, "disagree": 0, "too_close_to_tell": 55}}, "r²SCAN+rVV10 against rev-vdW-DF2": {"on_each_member's_sign": {"agree": 0, "disagree": 0, "too_close_to_tell": 11}, "on_each_pair's_order": {"agree": 0, "disagree": 0, "too_close_to_tell": 55}, "mean_difference": 0.0, "mean_absolute_difference_as_percent_of_the_mean_size": null, "mean_absolute_difference_in_changes_between_members_as_percent_of_their_mean_size": null}, "optB88-vdW against rev-vdW-DF2": {"on_each_member's_sign": {"agree": 0, "disagree": 0, "too_close_to_tell": 11}, "on_each_pair's_order": {"agree": 0, "disagree": 0, "too_close_to_tell": 55}, "mean_difference": 0.0, "mean_absolute_difference_as_percent_of_the_mean_size": null, "mean_absolute_difference_in_changes_between_members_as_percent_of_their_mean_size": null}, "RPBE against rev-vdW-DF2": {"on_each_member's_sign": {"agree": 0, "disagree": 0, "too_close_to_tell": 11}, "on_each_pair's_order": {"agree": 0, "disagree": 0, "too_close_to_tell": 55}, "mean_difference": 0.0, "mean_absolute_difference_as_percent_of_the_mean_size": null, "mean_absolute_difference_in_changes_between_members_as_percent_of_their_mean_size": null}}}]}